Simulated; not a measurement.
{"formula": "K4VS4", "space_group": "P4_2/nmc", "property": "magnetic ordering temperature, exchange couplings and magnons", "method": {"name": "r²SCAN+rVV10 fit to collinear orders' energies, with a classical Monte Carlo", "program": "The DFT code and UppASD 6.0.2", "known_error": "On insulators in our tests, it came within a quarter of the measured ordering temperature for 8 of 17, and was mostly too high."}, "notes": ["These values belong to the calculated collinear order, which may well not be the real one, and another order would have others.", "The couplings are from the energies of collinear orders, with the relaxed crystal held. 12 runs were made, in cells of up to 36 atoms. The k-meshes have 24 to 54 points.", "The Curie–Weiss temperature is much rougher than an ordering temperature, and can have the wrong sign where couplings compete.", "A coupling's neighbours are the number of such pairs that an atom of its first site has, on average.", "With the same couplings, quantum spins S would have mean-field and Curie–Weiss temperatures (S + 1)/S times as large as these classical ones.", "The remaining notes are on the crystal's structure and ground state.", "Without a U, the gap in r²SCAN+rVV10 of a compound with moments on an open d shell can be several times too narrow.", "r²SCAN+rVV10 can choose the wrong magnetic order, or give one to a crystal that really has none."], "caution": "The crystal's structure or ground state is in some doubt; see the notes after the results.", "structure": {"origin_choice": 2, "cell": {"a": 8.761, "c": 6.693}, "sites": [["K", "8g", 0.25, 0.0268, 0.598], ["V", "2a", 0.75, 0.25, 0.75], ["S", "8g", 0.25, 0.5374, 0.0687]], "relaxed_in": "r²SCAN+rVV10", "starting_structure": "a guess, made by putting other elements into another crystal's structure, and relaxing or resizing it with learned potentials"}, "values": {"curie_temperature_K": 2.8, "mean_field_temperature_K": 3.7, "curie_weiss_temperature_K": 3.7, "model_keeps_the_order": true, "magnon_bandwidth_meV": 3.6, "spin_wave_stiffness_meV_Å2": 14, "exchange_stiffness_pJ_per_m": 0.02, "mean_spins_with_what_they_induce_μB": {"V": 1.0}, "chief_couplings": [{"pair": "V–V", "distance_Å": 6.69, "neighbours": 2, "J_meV": 0.08}, {"pair": "V–V", "distance_Å": 7.04, "neighbours": 8, "J_meV": 0.11}, {"pair": "V–V", "distance_Å": 8.76, "neighbours": 4, "J_meV": -0.03}]}, "ground_state": {"method": "r²SCAN+rVV10", "program": "dft", "energy_above_hull_meV_per_atom": 0, "magnetic_order": "ferromagnetic", "kind_of_order_is_decided_in_this_method": false}, "notes_on_the_results": {"notes": ["They are fitted to E = −Σ J e·e over pairs of unit vectors, so a positive J favours parallel spins. There are 3 couplings, out to 8.8 Å, which take in those of longer bonds. The fit misses the energies by 0.01 meV per spin, where those energies span 0.91 meV per spin.", "All of one atom's couplings add up to: V +0.96 meV.", "In the model this order is stable against every small turn, so no spiral, canting or other order lies lower.", "The magnons are from linear spin-wave theory without anisotropy. Their stiffness is the geometric mean of three principal values that run from 13 to 18 meV Å².", "The remaining notes are on the crystal's structure and ground state.", "The magnetic order is undecided, since the lowest states are too close to rank with confidence."]}, "run_times": {"this_property": ["r²SCAN+rVV10 single point, 12 runs (spin-polarised): from 7 s (18 atoms, 54 k-points) to 34 s (36 atoms, 36 k-points) on 16 vCPUs, summing to 4.5 min.", "UppASD, classical Heisenberg Monte Carlo temperature scan with the model's ground state and spin waves (2 spins and 14 couplings per cell, supercells of some thousands of spins): 18 s on 16 vCPUs (AMD EPYC).", "Together these used 77 vCPU-minutes."]}}